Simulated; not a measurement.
{"property": "migration barrier, by several methods", "host": "C", "host_structure": "diamond-cubic", "defect": "interstitial Cu", "charge": 0, "unpaired_electrons": 1, "definition": "The highest point of the lowest path that was found on which the guest can travel without end in at least one direction, counted from the defect's lowest form (a form is a relaxed local minimum), at a fixed charge and spin. As for diffusion in equilibrium, the path needn't pass through that form, though a guest that starts there has to get out of it first. The guest may take a host atom's site while that atom stays beside it (within 3.3 Å for the lowest form, unless the path has a lower one, and about 4.7 Å on the way, or 0.3 Å more in the larger cell). It leaves out the energy to form the defect, and any trapping at others. That path is r²SCAN's, for travel in all three dimensions. A rough first look in r²SCAN tried the charges +2, +1 and 0. This one was taken as the lowest of those over part of the gap. It needn't be the stable one at a given Fermi level.", "in_every_method": "The structures are r²SCAN's, in fixed supercells on the host's r²SCAN lattice, and the other methods' values are at those. A method shares the doubts of those that it builds on. There is no zero-point, thermal or spin–orbit term, and the two functionals have no added dispersion term. The number of unpaired electrons is held.", "check_against_measurements": "The measured barriers were of guests and vacancies, mostly in silicon, all under 2.1 eV, and none of a halogen. RPA+ and CCSD(T) came no nearer than r²SCAN. The search can miss a lower form or path, which no later method would mend, and a measured barrier can include trapping or be along a harder direction.", "methods": [{"method": "r²SCAN", "program": "dft", "how": "Plane-wave PAW DFT, on the host's r²SCAN lattice, with the supercell fixed and all atoms free. Forms were relaxed from many starts and joined by climbing-image elastic bands, in r²SCAN at 420 eV, in 128 sites with one mean-value k-point. The search then went on from its low forms and hops in 432 sites with the Γ point. In all it took 67 relaxations and 60 bands in r²SCAN. r²SCAN's barrier is from single points on the deciding structures, at 520 eV with one mean-value k-point. Those runs were made earlier, and aren't among the times below.", "known_error": "It missed 20 measured barriers in covalent semiconductors by 0.11 eV on average (at worst 0.75 too low).", "barrier_eV": 0.24}, {"method": "HSE06", "program": "dft", "how": "r²SCAN's value, plus the change from r²SCAN to HSE06 in self-consistent single points, in 128 sites at 520 eV with one mean-value k-point.", "known_error": "It missed 20 measured barriers in covalent semiconductors by 0.14 eV on average (at worst 0.76 too low).", "barrier_eV": 0.12}, {"method": "RPA+ on r²SCAN's orbitals", "program": "dft", "how": "r²SCAN's value, plus the change from r²SCAN to exact exchange with random-phase correlation and a local short-range correction, evaluated once on r²SCAN's orbitals. That is for the whole cell of 128 sites at 500 eV, without the cores' correlation, at the one k-point (½, ½, 0).", "known_error": "It missed 19 measured barriers in covalent semiconductors by 0.11 eV on average (at worst 0.78 too low). Another k-point moved its change by up to 0.24 eV in a test with a small gap, and by 0.03 or less in four others.", "doubts": ["Some of these results are doubtful; see the notes after them."], "barrier_eV": 0.2, "each_run_with_its_scf": ["26.3 minutes on 32 vCPUs, with 30 GiB", "19.5 minutes on 32 vCPUs, with 30 GiB"], "notes_on_the_results": {"doubts": ["The program warned of lost_moment, as given below."]}}, {"method": "RPA+ on HSE06's orbitals", "program": "dft", "how": "HSE06's value, plus the change from HSE06 to exact exchange with random-phase correlation and a local short-range correction, evaluated once on HSE06's orbitals. That is for the whole cell of 128 sites at 500 eV, without the cores' correlation, at the one k-point (½, ½, 0).", "known_error": "It missed 20 measured barriers in covalent semiconductors by 0.11 eV on average (at worst 0.77 too low). Other k-points moved its change by up to 0.05 eV in five hops in Si and Ge.", "doubts": ["Some of these results are doubtful; see the notes after them."], "barrier_eV": 0.13, "each_run_with_its_scf": ["34.1 minutes on 32 vCPUs, with 37 GiB", "28.9 minutes on 32 vCPUs, with 37 GiB"], "notes_on_the_results": {"doubts": ["The program warned of lost_moment, as given below."]}}, {"method": "CCSD(T) embedded in RPA+", "program": "dft", "how": "The value in RPA+ on HSE06's orbitals, plus the change when coupled cluster with singles, doubles and perturbative triples replaces it for a region around the defect, in the same cell and at the same k-point. It keeps about 8 to 11 virtual natural orbitals for each occupied one, with an MP2 correction for more. The rest of the crystal stays in RPA+.", "known_error": "It missed 20 measured barriers in covalent semiconductors by 0.11 eV on average (at worst 0.73 too low). A larger region or more virtual orbitals moved it by up to 0.03 eV in five simple closed-shell hops.", "why_null": "It wasn't run, since a region of whole shells, with all the nearest neighbours of the atoms that change, would have over about 33 occupied orbitals, the limit that was set for these machines' memory.", "barrier_eV": null}], "warnings_in_those_runs": {"lost_moment": "An atom or the cell lost its initial magnetic moment."}, "structures": {"about": "r²SCAN's places in the smaller cell, in Å, of the atoms near the change, at the minimum and then at the saddle, where like atoms are paired by nearness. The saddle needn't lie beside the minimum, so the arrows needn't show a single hop, and an atom's periodic image may be nearer to the guest than the place that is shown.", "unit_cell_ang": [[3.56, 0.0, 0.0], [0.0, 3.56, 0.0], [0.0, 0.0, 3.56]], "supercell_ang": [[0.0, 7.12, 7.12], [7.12, 0.0, 7.12], [7.12, 7.12, 0.0]], "atoms": ["Cu 0.00 0.00 0.00 → 0.35 -0.50 -0.09", "C -0.67 -1.57 0.30 → -0.80 -1.66 0.29", "C 1.54 0.60 0.60 → 1.47 0.62 0.59", "C -0.67 0.30 -1.57 → -0.49 0.50 -1.40", "C 0.63 1.59 -0.27 → 0.45 1.45 -0.42", "C 0.63 -0.27 1.59 → 0.62 -0.24 1.62", "C -1.58 -0.56 -0.56 → -1.51 -0.51 -0.46", "C 1.29 -1.32 -1.32 → 1.35 -1.35 -1.40", "C 0.38 -2.28 -0.47 → 0.34 -2.36 -0.46", "C 2.26 -0.40 -0.40 → 2.30 -0.40 -0.42", "C 0.38 -0.47 -2.28 → 0.43 -0.43 -2.28", "C -1.33 1.35 1.35 → -1.34 1.34 1.35", "C -2.29 0.43 0.43 → -2.26 0.44 0.46", "C -0.42 2.31 0.50 → -0.46 2.26 0.47", "C -0.42 0.50 2.31 → -0.44 0.50 2.30", "C 1.35 -1.32 2.28 → 1.35 -1.29 2.30", "C 1.30 -3.11 0.46 → 1.29 -3.12 0.46", "C 2.20 -2.20 1.34 → 2.19 -2.19 1.35", "C -1.39 -2.25 1.35 → -1.43 -2.29 1.38", "C 3.11 -1.32 0.47 → 3.12 -1.32 0.47", "C 1.35 2.28 -1.31 → 1.33 2.27 -1.33", "C -1.39 1.35 -2.25 → -1.37 1.37 -2.22", "C -0.48 -3.15 -1.36 → -0.49 -3.17 -1.37", "C -2.36 -1.40 -1.40 → -2.31 -1.34 -1.37", "C 2.33 1.43 1.43 → 2.29 1.44 1.41", "C 3.11 0.46 -1.32 → 3.12 0.47 -1.33", "C -1.38 -2.25 -2.25 → -1.37 -2.23 -2.23", "C -0.48 -1.36 -3.15 → -0.47 -1.33 -3.12"]}, "run_times": ["r²SCAN single point, in the DFT code, 2 runs (129 atoms): 12 s each on 16 vCPUs (AMD EPYC).", "HSE06 single point, in the DFT code, 2 runs (129 atoms): 60 to 68 s each on 16 vCPUs (AMD EPYC).", "RPA+ single point on r²SCAN's orbitals, in the DFT code, 2 runs (129 atoms): 1,170 to 1,581 s each on 32 vCPUs (AMD EPYC).", "RPA+ single point on HSE06's orbitals, in the DFT code, 2 runs (129 atoms): 1,739 to 2,045 s each on 32 vCPUs (AMD EPYC)."]}